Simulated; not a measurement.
{"formula": "Tl6PoO6", "space_group": "R-3", "property": "effective masses", "method": {"name": "r²SCAN without spin–orbit coupling or phonons, as the bare bands' conductivity masses, averaged over each edge's carriers at 300 K", "program": "The DFT code and BoltzTraP2 26.3.1", "known_error": "In our tests against HSE06 with spin–orbit coupling, r²SCAN's mean masses were 8% off for the electrons of 12 semiconductors and 13% off for the holes of nine, which were mostly too light."}, "notes": ["A carrier's mass is the harmonic mean over directions.", "The distance to the next band is the least at one k-point, among the states within 0.1 eV of the edge.", "Spin–orbit coupling on its heavy atoms can change the masses markedly.", "Coordinates of k are in the reciprocal axes of the conventional cell.", "The remaining notes are on the crystal's structure and ground state.", "Nearly all the compounds of Po from which the hull is built are copies of like elements' compounds, so a missing competing phase is likelier than usual."], "caution": "The crystal's structure or ground state is in some doubt; see the notes after the results.", "structure": {"cell": {"a": 9.77, "c": 9.515}, "sites": [["Tl", "18f", 0.053, 0.2368, 0.6685], ["Po", "3a", 0, 0, 0], ["O", "18f", -0.0039, 0.8241, 0.8763]], "relaxed_in": "r²SCAN", "starting_structure": "a guess, made by putting other elements into another crystal's structure, with its cell estimated from like compounds, by learned potentials and a fit to DFT's volumes"}, "values": {"electron_mass_mₑ": 0.92, "electron_masses_by_direction_mₑ": {"in the ab plane": 0.81, "along c": 1.3}, "electron_density_of_states_mass_mₑ": 1.5, "effective_density_of_conduction_states_at_300_K_per_cm3": 4.4e+19, "conduction_bottom_at": "near k = (0, 0, 0.62)", "distance_to_the_next_conduction_band_eV": 1.18, "hole_mass_mₑ": 2.0, "hole_masses_by_direction_mₑ": {"in the ab plane": 2.9, "along c": 1.3}, "hole_density_of_states_mass_mₑ": 7.6, "effective_density_of_valence_states_at_300_K_per_cm3": 5.2e+20, "valence_top_at": "near k = (0, 0.26, 0.57)", "distance_to_the_next_valence_band_eV": 0.0}, "ground_state": {"method": "r²SCAN", "program": "dft", "energy_above_hull_meV_per_atom": 34, "magnetic_order": "none"}, "notes_on_the_results": {"notes": ["The remaining notes are on the crystal's structure and ground state.", "Spin–orbit coupling narrows the gap in r²SCAN little, if at all. In our tests on such compounds of Pb, Bi or Po, that gap was typically 20 to 30% narrower than HSE06's, which may itself be too wide."]}, "run_times": {"this_property": ["r²SCAN single point with band energies, 3 runs (13 atoms, 54 k-points): from 8 s (bands at 2 k-points) to 18 s (bands at 46 k-points) on 4 vCPUs (AMD EPYC), summing to 39 s.", "r²SCAN single point with band energies, 4 runs (13 atoms, 54 k-points): from 16 s (bands at 269 k-points) to 22 s (bands at 320 k-points) on 16 vCPUs (AMD EPYC), summing to 77 s.", "BoltzTraP2, band interpolation and Boltzmann transport (13 atoms, 4 bands, 584 irreducible k-points): 22 s on 4 vCPUs (AMD EPYC).", "Together these used 25 vCPU-minutes."]}}